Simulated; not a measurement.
{"series": "Pairs of F on a site of O with a defect on a site of Y in bixbyite Y2O3, at the charge +1", "what_changes": "the partner", "about": "These values are gathered from the members' own records, and the series may have further members that aren't given here. A pair of members is compared in the methods that have both. The methods disagree on it if two put it in opposite orders, each by more than any stated margin, and it's otherwise too close to tell if one is within that margin. Signs are counted likewise. A percentage is null where the mean size is within the margin. Agreement between methods doesn't show that they're right.", "quantities": [{"quantity": "the relaxation volume with the Fermi level tied to the conduction band's edge, in Å³", "methods_and_checks": ["Plane-wave PAW DFT, from supercells' stresses, with each method on its own lattice. Against measurements, and as a share of their mean size, HSE06 missed the volumes of 12 dopants in Si, Ge, GaAs and diamond by 20% on average, the pressure shifts of 16 levels in Si, Ge, GaAs and InP by 19%, and the traceless dipoles of 6 defects in Si and diamond by 26%, with every clear sign right. Most of those levels' shifts are largely the band's own. No other host was checked, and so no oxide or nitride."], "members": [{"member": "Al on a site of Y", "HSE06": -8.1, "DD-r²SCAN": -8.6, "r²SCAN": -8.7}, {"member": "Ca on a site of Y", "HSE06": 8.9, "DD-r²SCAN": 8.6, "HSEsol": 8.0}, {"member": "Zr on a site of Y", "HSE06": 2.4, "DD-r²SCAN": 2.2, "r²SCAN": 1.9}], "agreement": {"margin": 0.7, "all methods": {"on_each_member's_sign": {"agree": 3, "disagree": 0}, "on_each_pair's_order": {"agree": 3, "disagree": 0}}, "DD-r²SCAN against HSE06": {"on_each_member's_sign": {"agree": 3, "disagree": 0}, "on_each_pair's_order": {"agree": 3, "disagree": 0}, "mean_difference": -0.333, "mean_absolute_difference_as_percent_of_the_mean_size": 5.2, "mean_absolute_difference_in_changes_between_members_as_percent_of_their_mean_size": 1.8}, "r²SCAN against HSE06": {"on_each_member's_sign": {"agree": 2, "disagree": 0}, "on_each_pair's_order": {"agree": 1, "disagree": 0}, "mean_difference": -0.55, "mean_absolute_difference_as_percent_of_the_mean_size": 10.5, "mean_absolute_difference_in_changes_between_members_as_percent_of_their_mean_size": 1.0}}}]}